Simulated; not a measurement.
{"formula": "BaICl", "space_group": "Pnma", "property": "Bader charges", "method": {"name": "r²SCAN+rVV10, with Bader's analysis of the density", "program": "our DFT code", "known_error": "In our tests on over 100 crystals, our DFT code's and VASP's mean charges of an element differed by 0.01 e in the median, and by about 0.3 e at most, in perchlorates, where our DFT code's match a calculation with all the electrons."}, "notes": ["A Bader charge is not an oxidation state: in a salt it's usually smaller, and in an alloy it also counts how the atoms share the space.", "Our own script averages the atoms' charges, and gives any maximum of the density on a bond between two like atoms of a non-metal or metalloid to those atoms.", "The values leave out spin–orbit coupling.", "The remaining notes are on the crystal's structure and ground state.", "The gap of a halide in r²SCAN+rVV10 is typically 25 to 35% too narrow, by our tests.", "With spin–orbit coupling a gap in r²SCAN+rVV10 is usually too narrow, so it needn't be nearer the real one than the gap without."], "values": {"mean_charges_e": {"Ba": 1.57, "I": -0.74, "Cl": -0.82}, "mean_basin_volumes_Å3": {"Ba": 26.7, "I": 46.3, "Cl": 29.9}}, "structure": {"cell": {"a": 8.538, "b": 4.984, "c": 9.67}, "sites": [["Ba", "4c", 0.2185, 0.25, 0.1201], ["I", "4c", 0.4763, 0.25, 0.8284], ["Cl", "4c", 0.3548, 0.25, 0.4326]], "relaxed_in": "r²SCAN+rVV10", "starting_structure": "a guess, made by putting other elements into another crystal's structure, and relaxing or resizing it with learned potentials"}, "ground_state": {"method": "r²SCAN+rVV10", "program": "our DFT code", "energy_above_hull_meV_per_atom": 0, "magnetic_order": "none"}, "run_times": {"this_property": ["Our DFT code, r²SCAN+rVV10 single point with Bader charges (12 atoms, 108 k-points): 62 s on 4 vCPUs (Intel Xeon)."]}}